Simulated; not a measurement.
{"formula": "InP5", "space_group": "Pmc2_1", "property": "Seebeck coefficient against doping and temperature", "of": {"carriers": "electrons"}, "method": {"name": "Boltzmann equation at a constant relaxation time, on r²SCAN's bands with spin–orbit coupling and without rVV10", "program": "The DFT code and BoltzTraP2 26.3.1", "known_error": "In our tests on 18 doped crystals with gaps under 1 eV in r²SCAN, it missed 76 measured coefficients by 24 μV/K in the median, and nine in ten by under 100. Our checks add no k-points between the lines that a note describes, so a value can occasionally be off by several times what they show, above all where many bands cross near an edge, as in a supercell."}, "notes": ["The undoped values hang on the gap, and the coefficient above all on the assumption that electrons and holes have the same relaxation time. At 300 K they hold only for a perfect crystal, since a real one's defects can outnumber so few carriers.", "Each mass is that of one parabolic band with as many electrons and the same conductivity or Seebeck coefficient. Those are of the electrons alone, and count the undoped crystal's own among them.", "The values without an axis are for grains of all orientations side by side.", "While one sign of carrier conducts, the coefficient depends on how the relaxation time changes with energy, and not on its length. The second set of values has scattering in proportion to the density of states, which in doped crystals missed measurements by more, nearly always falling short, and sometimes had the wrong sign.", "Doping only moves the Fermi level in the static crystal's bands, which is crude at 10²¹ per cm³. Phonon drag and polarons are left out, and whether the crystal can be so doped or so heated isn't calculated."], "caution": "Some of these results are doubtful; see the notes after them.", "structure": {"cell": {"a": 6.447, "b": 6.603, "c": 11.988}, "sites": [["In", "2a", 0, 0.0239, 0], ["In", "2b", 0.5, 0.2455, 0.3318], ["P", "2a", 0, 0.3619, 0.2941], ["P", "2a", 0, 0.3121, 0.8195], ["P", "2a", 0, 0.3952, 0.1158], ["P", "2b", 0.5, 0.1421, 0.9793], ["P", "2b", 0.5, 0.3209, 0.8247], ["P", "2b", 0.5, 0.3847, 0.1066], ["P", "4c", 0.251, 0.394, 0.568], ["P", "4c", 0.2528, 0.1831, 0.7172]], "relaxed_in": "r²SCAN+rVV10", "starting_structure": "a guess, made by putting other elements into another crystal's structure, and relaxing or resizing it with learned potentials"}, "values": {"net_doping_per_cm3": [1e+18, 1e+19, 1e+20, 1e+21], "seebeck_coefficient_microvolt_per_K": {"300 K": [-457, -264, -102, -62], "600 K": [-541, -380, -204, -103], "900 K": [-81, -374, -277, -132]}, "seebeck_coefficient_with_scattering_by_density_of_states_microvolt_per_K": {"300 K": [-393, -204, -54, -2], "600 K": [-475, -295, -112, -8], "900 K": [-178, -313, -170, -34]}, "seebeck_coefficient_by_axis_microvolt_per_K": {"a": {"300 K": [-450, -256, -81, -56], "600 K": [-475, -345, -163, -105], "900 K": [103, -280, -248, -144]}, "b": {"300 K": [-448, -255, -98, -34], "600 K": [-541, -362, -183, -65], "900 K": [-188, -376, -245, -95]}, "c": {"300 K": [-486, -292, -125, -85], "600 K": [-581, -428, -251, -129], "900 K": [-79, -410, -320, -153]}}, "conductivity_over_relaxation_time_1e18_per_ohm_m_s": {"300 K": [0.058, 0.57, 4.9, 25], "600 K": [0.046, 0.43, 3.9, 25], "900 K": [0.2, 0.38, 3.1, 23]}, "conductivity_over_relaxation_time_by_axis_1e18_per_ohm_m_s": {"a": {"300 K": [0.037, 0.36, 2.8, 6.4], "600 K": [0.025, 0.23, 1.9, 7.6], "900 K": [0.13, 0.19, 1.3, 7.9]}, "b": {"300 K": [0.098, 0.95, 7.5, 32], "600 K": [0.07, 0.66, 5.7, 28], "900 K": [0.23, 0.51, 4.1, 24]}, "c": {"300 K": [0.04, 0.41, 4.3, 38], "600 K": [0.043, 0.41, 4.1, 39], "900 K": [0.25, 0.46, 3.9, 36]}}, "undoped_seebeck_coefficient_microvolt_per_K": {"300 K": -248, "600 K": -62, "900 K": -5}, "undoped_seebeck_coefficient_with_scattering_by_density_of_states_microvolt_per_K": {"300 K": -695, "600 K": -270, "900 K": -126}, "undoped_seebeck_coefficient_by_axis_microvolt_per_K": {"a": {"300 K": 296, "600 K": 206, "900 K": 170}, "b": {"300 K": -812, "600 K": -305, "900 K": -123}, "c": {"300 K": -44, "600 K": 1, "900 K": 3}}, "undoped_conductivity_over_relaxation_time_1e18_per_ohm_m_s": {"300 K": 9.6e-06, "600 K": 0.014, "900 K": 0.2}, "undoped_conductivity_over_relaxation_time_by_axis_1e18_per_ohm_m_s": {"a": {"300 K": 9.4e-06, "600 K": 0.011, "900 K": 0.14}, "b": {"300 K": 1.2e-05, "600 K": 0.016, "900 K": 0.22}, "c": {"300 K": 7.7e-06, "600 K": 0.014, "900 K": 0.25}}, "undoped_carriers_of_each_sign_per_cm3": {"300 K": 100000000000000.0, "600 K": 1.7e+17, "900 K": 3.2e+18}, "fermi_level_above_the_conduction_band_bottom_eV": {"300 K": [-0.07, -0.01, 0.09, 0.26], "600 K": [-0.21, -0.09, 0.05, 0.24], "900 K": [-0.29, -0.2, -0.02, 0.21]}, "conductivity_mass_in_electron_masses": {"300 K": [0.48, 0.49, 0.58, 1.1], "600 K": [0.64, 0.65, 0.73, 1.1], "900 K": [0.86, 0.86, 0.92, 1.2]}, "seebeck_mass_in_electron_masses": {"300 K": [0.76, 0.76, 0.8, 2.1], "600 K": [0.95, 0.96, 1.1, 1.9], "900 K": [1.2, 1.2, 1.3, 1.7]}, "highest_power_factor_over_relaxation_time_1e10_W_per_m_K2_s": {"300 K": 9.6, "600 K": 26, "900 K": 39}, "doping_at_that_power_factor_per_cm3": {"300 K": 1e+21, "600 K": 1e+21, "900 K": 9e+20}, "seebeck_coefficient_at_that_power_factor_microvolt_per_K": {"300 K": -62, "600 K": -103, "900 K": -140}, "with_a_coefficient_of_at_least_100_microvolt_per_K": {"highest_power_factor_over_relaxation_time_1e10_W_per_m_K2_s": {"300 K": 5.5}, "doping_at_that_power_factor_per_cm3": {"300 K": 5e+19}, "seebeck_coefficient_at_that_power_factor_microvolt_per_K": {"300 K": -146}}, "gap_of_these_bands_eV": 0.64}, "ground_state": {"method": "r²SCAN+rVV10", "program": "dft", "energy_above_hull_meV_per_atom": 103, "magnetic_order": "none"}, "notes_on_the_results": {"notes": ["The undoped crystal's own electrons and holes change the coefficient by 10 μV/K or more up to 10¹⁸ per cm³ at 600 K and up to 10¹⁹ at 900 K, and the second set's often at heavier doping and lower temperature too. Those values hang on the gap, and on giving electrons and holes the same relaxation time. r²SCAN usually makes a gap too narrow. HSE06 gives these bands a gap of 0.90 eV.", "The bands have a gap of 0.64 eV, against a gap of 0.66 eV without spin–orbit coupling.", "Within 0.3 eV of their bottom, the conduction bands have minima at a point near k = (0, 0.4, 0) (2 valleys, in one spin–orbit branch), at a point near k = (0, 0.4, 0) (2 valleys, in one spin–orbit branch, 0.01 eV higher), at a point near k = (0.5, 0.28, 0) (2 valleys, in one spin–orbit branch, 0.20 eV higher), at a point near k = (0.5, 0.28, 0) (2 valleys, in one spin–orbit branch, 0.22 eV higher) and further off at other points. Here k is in the reciprocal axes of the conventional cell. Valleys with a barrier of under 15 meV between them count as one. Where the coupling parts the spins, a valley that is named for a point may lie beside it. Where two bands cross, the interpolation can make the crossing look like a valley.", "The sums count the calculated bands' states within 1.2 eV of the band edges, with BoltzTraP2's limit on the Fermi function's argument (fd._FD_XMAX) set to 60. For the second set, our script finds the mean squared velocity at each energy in bins of 0.005 meV, on up to eight randomly shifted k-meshes.", "BoltzTraP2 interpolated the bands from 1,140 k-points that symmetry leaves distinct, and misses further points near the edges by about 2 meV. The crystal's lattice planes lie up to 12.0 Å apart, so each k-point near a band edge was put on a line of 16 across the zone, at right angles to those planes. As a check, the sums were repeated with lines of half as many, and with a Fourier series that is smoother from one line to the next, each time with other random shifts. That changes the given tables of Seebeck coefficients and conductivities by 5% or less, with a coefficient's size taken as at least 86 μV/K and at most 500.", "The highest power factor is sought among the dopings of 10¹⁷ to 10²¹ per cm³ that give the coefficient the carriers' own sign, and leave the Fermi level within 0.5 eV of the gap. At 300 and 600 K it is still rising at one of those limits. At 300 K its coefficient is under 100 μV/K in size, so the carriers' own conduction of heat would leave a poor thermoelectric.", "The remaining notes are on the crystal's structure and ground state.", "The crystal's strongest bonds, judged by their lengths, formed layers before its relaxation, and now form a three-dimensional network.", "At its size, the gap in r²SCAN+rVV10 is typically 20 to 40% too narrow, by our tests, and can be under half the real one."]}, "run_times": {"this_property": ["r²SCAN single point, 2 runs (24 atoms): 14 s (18 k-points) and 22 s (72 k-points) on 4 vCPUs (AMD EPYC).", "r²SCAN single point with band energies, 3 runs (24 atoms, 48 k-points): from 13 s (bands at 26 k-points) to 17 s (bands at 72 k-points) on 16 vCPUs (AMD EPYC), summing to 44 s.", "r²SCAN+SOC single point with band energies, 5 runs (24 atoms, 48 k-points): from 46 s (bands at 24 k-points) to 4.5 min (bands at 116 k-points) on 16 vCPUs (Intel Xeon), summing to 12 min.", "r²SCAN+SOC single point with band energies, 4 runs (24 atoms, 48 k-points): from 6.6 min to 13 min (both of those: bands at 194 k-points) on 16 vCPUs (Intel Xeon), summing to 37 min.", "BoltzTraP2, band interpolation and Boltzmann transport, 3 runs (24 atoms, 32 bands): from 34 s (600 irreducible k-points) to 53 s (1,140 irreducible k-points) on 4 vCPUs (AMD EPYC), summing to 2.1 min.", "BoltzTraP2, band interpolation and search for valleys (24 atoms, 32 bands, 368 irreducible k-points): 5 s on 4 vCPUs (AMD EPYC).", "Together these used 14 vCPU-hours."]}}